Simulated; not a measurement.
{"series": "Adsorption of HfCl4 on the H-ended close-packed faces of group IV, beyond DFT", "what_changes": "the crystal", "about": "These values are gathered from the members' own records, and the series may have further members that aren't given here. A pair of members is compared in the methods that have both. The methods disagree on it if two put it in opposite orders, each by more than any stated margin, and it's otherwise too close to tell if one is within that margin. Signs are counted likewise. A percentage is null where the mean size is within the margin. Agreement between methods doesn't show that they're right.", "quantities": [{"quantity": "adsorption energy, in eV", "methods_and_checks": ["Plane-wave PAW DFT, with one adsorbate in a periodic slab's cell. A learned potential proposed the poses, r²SCAN+rVV10 relaxed the best, and the other functionals took its lowest structure, which they relaxed again on metals and left as it was elsewhere, so another form may be lower in them. Each value is for the lowest structure found in which the adsorbate stays whole, counted from the clean slab and the free adsorbate, and is negative for binding. A member that reacted in every start, or in effect in its lowest structure, is missing. Reactions weren't searched for and no barrier was calculated, so a member with no remark on a lower product may be only metastable too. Members can also differ in their cell, as each one's coverage shows, and unlike surfaces in their slab's thickness and in how fully they're ended. The methods beyond DFT are single points on r²SCAN+rVV10's structures. The RPA takes the whole slab and PBEsol's orbitals, and rSE adds renormalised single excitations. A CCSD(T)-corrected value is RPA+rSE's on the slab, or failing that r²SCAN+rVV10's, plus CCSD(T)'s difference from it on a capped cluster."], "members": [{"member": "diamond(111), with one H on each top C atom", "note": "1.1 per nm²; no bond to the surface; in r²SCAN+rVV10 its class is unchecked against measurements; in CCSD(T) its class is unchecked against measurements; a value beyond DFT has a doubt", "CCSD(T)-corrected": -0.37, "RPA+rSE": -0.38, "RPA": -0.3, "r²SCAN+rVV10": -0.4, "rev-vdW-DF2": -0.34, "RPBE-D3": -0.39, "HSE06-D3": -0.51, "ωB97M-V": -0.48}, {"member": "4H-SiC(000-1), with one H on each top C atom", "note": "1.0 per nm²; no bond to the surface; in r²SCAN+rVV10 its class is unchecked against measurements; in CCSD(T) its class is unchecked against measurements; a value beyond DFT has a doubt", "CCSD(T)-corrected": -0.36, "RPA+rSE": -0.37, "RPA": -0.3, "r²SCAN+rVV10": -0.38, "rev-vdW-DF2": -0.37, "RPBE-D3": -0.47, "HSE06-D3": -0.61, "ωB97M-V": -0.47}, {"member": "4H-SiC(0001), with one H on each top Si atom", "note": "1.0 per nm²; no bond to the surface; in r²SCAN+rVV10 its class is unchecked against measurements; in CCSD(T) its class is unchecked against measurements; a value beyond DFT has a doubt", "CCSD(T)-corrected": -0.3, "RPA+rSE": -0.3, "RPA": -0.25, "r²SCAN+rVV10": -0.32, "rev-vdW-DF2": -0.31, "RPBE-D3": -0.37, "HSE06-D3": -0.53, "ωB97M-V": -0.41}, {"member": "Si(111), with one H on each top Si atom", "note": "0.9 per nm²; Hf partly bonded to the surface's H at 2.59 Å; in r²SCAN+rVV10 its class is unchecked against measurements; in CCSD(T) its class is unchecked against measurements", "CCSD(T)-corrected": -0.39, "RPA+rSE": -0.4, "RPA": -0.3, "r²SCAN+rVV10": -0.35, "rev-vdW-DF2": -0.35, "RPBE-D3": -0.38, "HSE06-D3": -0.57, "ωB97M-V": -0.44}], "agreement": {"margin": 0.05, "all methods": {"on_each_member's_sign": {"agree": 4, "disagree": 0}, "on_each_pair's_order": {"agree": 0, "disagree": 0, "too_close_to_tell": 6}}, "RPA+rSE against CCSD(T)-corrected": {"on_each_member's_sign": {"agree": 4, "disagree": 0}, "on_each_pair's_order": {"agree": 3, "disagree": 0, "too_close_to_tell": 3}, "mean_difference": -0.0075, "mean_absolute_difference_as_percent_of_the_mean_size": 2.1, "mean_absolute_difference_in_changes_between_members_as_percent_of_their_mean_size": null}, "RPA against CCSD(T)-corrected": {"on_each_member's_sign": {"agree": 4, "disagree": 0}, "on_each_pair's_order": {"agree": 0, "disagree": 0, "too_close_to_tell": 6}, "mean_difference": 0.0675, "mean_absolute_difference_as_percent_of_the_mean_size": 19.0, "mean_absolute_difference_in_changes_between_members_as_percent_of_their_mean_size": null}, "r²SCAN+rVV10 against CCSD(T)-corrected": {"on_each_member's_sign": {"agree": 4, "disagree": 0}, "on_each_pair's_order": {"agree": 2, "disagree": 0, "too_close_to_tell": 4}, "mean_difference": -0.0075, "mean_absolute_difference_as_percent_of_the_mean_size": 7.7, "mean_absolute_difference_in_changes_between_members_as_percent_of_their_mean_size": null}, "rev-vdW-DF2 against CCSD(T)-corrected": {"on_each_member's_sign": {"agree": 4, "disagree": 0}, "on_each_pair's_order": {"agree": 1, "disagree": 0, "too_close_to_tell": 5}, "mean_difference": 0.0125, "mean_absolute_difference_as_percent_of_the_mean_size": 6.3, "mean_absolute_difference_in_changes_between_members_as_percent_of_their_mean_size": null}, "RPBE-D3 against CCSD(T)-corrected": {"on_each_member's_sign": {"agree": 4, "disagree": 0}, "on_each_pair's_order": {"agree": 1, "disagree": 0, "too_close_to_tell": 5}, "mean_difference": -0.0475, "mean_absolute_difference_as_percent_of_the_mean_size": 14.8, "mean_absolute_difference_in_changes_between_members_as_percent_of_their_mean_size": null}, "HSE06-D3 against CCSD(T)-corrected": {"on_each_member's_sign": {"agree": 4, "disagree": 0}, "on_each_pair's_order": {"agree": 1, "disagree": 0, "too_close_to_tell": 5}, "mean_difference": -0.2, "mean_absolute_difference_as_percent_of_the_mean_size": 56.3, "mean_absolute_difference_in_changes_between_members_as_percent_of_their_mean_size": null}, "ωB97M-V against CCSD(T)-corrected": {"on_each_member's_sign": {"agree": 4, "disagree": 0}, "on_each_pair's_order": {"agree": 2, "disagree": 0, "too_close_to_tell": 4}, "mean_difference": -0.095, "mean_absolute_difference_as_percent_of_the_mean_size": 26.8, "mean_absolute_difference_in_changes_between_members_as_percent_of_their_mean_size": null}}}]}